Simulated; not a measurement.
{"material": "P2₁/m Ir₄Si₅(100) on Fm-3m SrTe(100)", "family": "metals on semiconductors and insulators", "design": {"substrate": "SrTe", "film": "Ir4Si5", "fit": 1}, "method": "One abrupt interface between two stoichiometric slabs in vacuum, at 0 K, with the film strained to the substrate. Indices are on the axes of each space group's standard setting. Each crystal was relaxed beforehand in r²SCAN+rVV10 in VASP. The learned potential PET-MAD ranked its faces and endings, and with D3 chose the arrangement, and but for magnetic metals and some other magnets set the film's thinning and inner displacements and each slab's far face, which DFT holds as they are. r²SCAN+rVV10 in our DFT code (PAW, 480 eV, dipole correction) relaxed up to 6 Å on each side of the interface, and the same atoms of each slab alone, for up to three pairs of endings. The values are those of the pair with the highest work of separation less the cost of its two cuts, which is the potential's less what the bare slabs gain in DFT. Band edges are those of the unstrained bulk crystals in HSE06, plus any spin–orbit shift from r²SCAN in VASP, lined up by the atoms' potentials in each slab's middle, and followed to the interface along any field there.", "check_against_measurements": {"summary": "The barriers were compared with published measurements on 249 pairs, whatever face was measured and with a pair's two barriers related by its measured gap, and were 0.45 eV off for electrons and 0.53 for holes (root mean square), with the largest misses on wide gaps. Their differences between two substrates under one metal beat predicting none, though for electrons only narrowly without the gaps of over 5 eV, but those between two metals on one substrate didn't: they were 0.44 eV off against 0.38, though 70% of those measured at 0.2 eV or more had the right sign. The works were compared with those of 62 pairs, mostly from liquid drops on ceramics or glass and then raised by 28% (the median by which the solid metals' calculated surface energies exceed their liquids' measured surface tensions), and were 0.76 J/m² too high on average, most of all on nitrides, SiC and diamond, and their differences were worse than predicting none (1.04 against 0.54 J/m²). The dipole is unchecked. Where two metals' barriers were calculated to differ by 0.65 eV or more, the measured difference was typically a third of that, so a ranking of metals is the calculation's, and may not hold in real contacts. The 25 electron barriers that were calculated at 0.6 eV or less, with 1.5 eV or more for holes, were 0.5 eV too low on average. About a fifth of the library was added after this comparison: most of its magnets, ordered alloys and semimetals, every crystal of over 24 atoms, and those with Pr, Nd or a noble gas. Eleven electron barriers with those metals, seven of them Cr's, were then 0.77 eV off, or 0.43 without Cr on BN, which was 2.2 eV too low. Three more were stopped unfinished.", "properties": {"electron barrier": {"bar": "missed, with an error in a change of substrate of 0.63 eV, against a bar of 0.40 and 1.31 for predicting no change", "least_change_taken_as_resolved": "0.65 eV"}, "hole barrier": {"bar": "missed, with an error in a change of substrate of 0.80 eV, against a bar of 0.40 and 1.71 for predicting no change", "least_change_taken_as_resolved": "0.8 eV"}}, "failed": {"a barrier's change between two metals on one substrate": "an error of 0.44 eV, against a bar of 0.40 and 0.38 for predicting no change", "work of separation": "an error in a change of 1.04 J/m², against a bar of 0.45 and 0.54 for predicting no change"}}, "known_limit": "Against measurements of liquid metals on crystals with a gap, this method's works of separation did worse than predicting no change. They are those of ideal, clean faces, and can be many times the measured ones, above all on diamond, SiC and nitrides. Our DFT code often warns that a k-mesh, which is shifted off Γ, lacks the crystal's symmetry. For 107 bulk crystals with that warning, the HSE06 gaps were within 0.1 eV of VASP's. Its effect on the slabs is untested.", "warnings": ["Nothing tests how far the two crystals would react in time, or whether this interface could be grown. Other faces, endings or oxygen contents can give very different values."], "caution": "Some of these results are doubtful; see the notes after them.", "substrate": {"formula": "SrTe", "space_group": "Fm-3m", "lattice_lengths_A": [6.679, 6.679, 6.679], "face": "(100)", "cells_in_the_ending": 1, "outer_planes_before_relaxing": "SrTe, SrTe at 3.3 Å", "on_the_relaxed_bare_face": "each element's outermost atom lies at a depth of 0.0 Å for Te and 0.1 Å for Sr", "hse06_gap_eV": 2.2, "r2scan_rvv10_gap_without_spin_orbit_coupling_eV": 2.1, "spin_orbit_coupling_included": true, "bare_ionisation_energy_eV": 4.61, "bare_electron_affinity_eV": 2.42}, "film": {"formula": "Ir4Si5", "space_group": "P2_1/m", "lattice_lengths_A": [5.893, 3.611, 12.346], "face": "(100)", "cells_in_the_ending": 1, "outer_planes_before_relaxing": "Si, IrSi at 0.8 Å, Ir at 1.4 Å, Ir₂ at 1.9 Å", "on_the_relaxed_bare_face": "each element's outermost atom lies at a depth of 0.0 Å for Si and 0.5 Å for Ir", "note": "The lattice lengths are the unstrained crystal's, and the bare levels the strained film's.", "bare_work_function_eV": 4.81}, "fit": "3 cells of Ir₄Si₅(100) on 6 of SrTe(100), with [010] along [01-3], in 133.8 Å² and 180 atoms; the film is strained by +4.0% and −3.8% in the plane and +0.5% along its normal", "values": {"electron_barrier_eV": 1.07, "hole_barrier_eV": 1.12, "work_of_separation_J_per_m2": 0.83, "shortest_distance_across_A": 2.65, "interface_dipole_eV": 1.32}, "standard_errors": {}, "definitions": {"electron_barrier_eV": "The substrate's conduction edge less the Fermi level.", "hole_barrier_eV": "The Fermi level less the substrate's valence edge.", "work_of_separation_J_per_m2": "The energy to part the interface into two relaxed slabs, with the film still strained.", "shortest_distance_across_A": "The shortest distance between an atom of the substrate and one of the film.", "interface_dipole_eV": "How far joining raises the film's levels against the substrate's, from where a common vacuum level puts them."}, "search": ["the learned potential PET-MAD, with D3's dispersion, relaxed 32 placings, and has a work of separation of 0.82 J/m² for this one", "SrTe ends, before relaxing and in one cell of its face, in SrTe, SrTe at 3.3 Å", "Ir₄Si₅ ends, before relaxing and in one cell of its face, in Si, IrSi at 0.8 Å, Ir at 1.4 Å, Ir₂ at 1.9 Å"], "other_endings": [], "bonding": "shortest distance across 2.65 Å (Si–Te, the film's atom first); contacts within 1.17 times their covalent radii and 0.7 Å of both atoms' shortest: Si–Te 2.2 per nm² at 2.65–2.68 Å, Ir–Te 1.5 per nm² at 2.88 Å, Ir–Sr 6.0 per nm² at 3.03–3.67 Å, Si–Sr 3.7 per nm² at 3.06–3.54 Å", "structure": {"cell_A": [[4.723, 9.446, 0.0], [-9.446, 9.446, 0.0], [0.0, 0.0, 44.8]], "symbols": "Sr Te Sr Te Sr Te Sr Te Sr Te Sr Te Sr Te Sr Te Sr Te Sr Te Sr Te Sr Te Sr Te Sr Te Sr Te Sr Te Sr Te Sr Te Sr Te Sr Te Sr Te Sr Te Sr Te Sr Te Sr Te Sr Te Sr Te Sr Te Sr Te Sr Te Sr Te Sr Te Sr Te Sr Te Sr Te Sr Te Si Ir Si Ir Ir Ir Si Si Si Si Si Si Ir Ir Ir Si Ir Si Si Ir Si Ir Ir Ir Si Si Si Si Si Si Ir Ir Ir Si Ir Si Si Ir Si Ir Ir Ir Si Si Si Si Si Si Ir Ir Ir Si Ir Si Si Ir Si Ir Ir Ir Si Si Si Si Si Si Ir Ir Ir Si Ir Si Si Ir Si Ir Ir Ir Si Si Si Si Si Si Ir Ir Ir Si Ir Si Si Ir Si Ir Ir Ir Si Si Si Si Si Si Ir Ir Ir Si Ir Si", "substrate_atoms": 72, "positions_from_the_learned_potential_A": [[-2.36, 7.09, 7.41], [-4.72, 4.73, 7.28], [-4.72, 4.73, 10.63], [-2.36, 7.09, 10.67], [-2.36, 7.08, 13.98], [-4.72, 4.72, 13.98], [-4.72, 4.72, 17.32], [-2.36, 7.08, 17.32], [-2.37, 7.05, 20.58], [-0.04, 14.18, 20.62], [-0.18, 14.24, 23.88], [-2.43, 7.03, 23.83], [-2.36, 11.81, 7.41], [-4.72, 9.45, 7.28], [-4.72, 9.45, 10.63], [-2.36, 11.81, 10.67], [-2.36, 11.81, 13.98], [-4.72, 9.45, 13.98], [-4.72, 9.45, 17.32], [-2.36, 11.81, 17.32], [-2.36, 11.77, 20.66], [-4.71, 9.44, 20.71], [-4.61, 9.39, 24.21], [-2.33, 11.74, 24.03], [-7.08, 7.09, 7.41], [-4.72, 14.17, 7.28], [-4.72, 14.17, 10.63], [-7.08, 7.09, 10.67], [-7.08, 7.08, 13.98], [-4.72, 14.17, 13.98], [-4.72, 14.17, 17.32], [-7.08, 7.08, 17.32], [-7.13, 7.18, 20.63], [-4.69, 14.14, 20.69], [-4.76, 14.19, 24.0], [-7.21, 7.31, 23.96], [-7.08, 11.81, 7.41], [-9.44, 9.45, 7.28], [-9.44, 9.45, 10.63], [-7.08, 11.81, 10.67], [-7.08, 11.81, 13.98], [-9.45, 9.45, 13.98], [0.0, 0.0, 17.32], [-7.08, 11.81, 17.32], [-7.1, 11.76, 20.69], [-0.01, 0.04, 20.62], [4.21, 9.39, 25.31], [-7.08, 11.71, 24.24], [2.37, 7.09, 7.41], [0.0, 4.73, 7.28], [0.01, 4.73, 10.63], [2.36, 7.09, 10.67], [2.36, 7.08, 13.98], [0.0, 4.72, 13.98], [0.0, 4.72, 17.32], [2.36, 7.08, 17.32], [2.41, 7.08, 20.63], [0.01, 4.7, 20.78], [0.11, 4.81, 24.31], [2.4, 7.07, 23.87], [-2.36, 2.36, 7.41], [0.0, 9.45, 7.28], [0.01, 9.45, 10.63], [-2.36, 2.37, 10.67], [-2.36, 2.36, 13.98], [0.0, 9.45, 13.98], [0.0, 9.45, 17.32], [-2.36, 2.36, 17.32], [2.38, 11.78, 20.55], [-0.01, 9.42, 20.54], [0.01, 9.41, 23.76], [2.39, 11.78, 23.79], [-4.56, 16.53, 37.52], [-7.08, 7.9, 37.01], [-4.38, 4.44, 36.9], [4.57, 9.37, 36.17], [-2.21, 5.17, 35.96], [-4.69, 6.6, 36.04], [-2.3, 15.33, 35.67], [-7.89, 8.39, 34.94], [2.86, 10.38, 34.86], [3.81, 7.78, 34.58], [-2.64, 3.41, 34.55], [-3.54, 5.94, 34.02], [-1.16, 14.69, 33.65], [-3.66, 16.11, 33.53], [2.13, 8.74, 33.07], [-6.1, 7.34, 32.48], [-3.58, 3.95, 32.5], [-5.38, 17.04, 32.05], [-1.41, 4.76, 31.76], [-7.91, 8.4, 31.25], [-0.68, 14.47, 31.2], [3.64, 9.86, 30.71], [-3.1, 5.74, 30.25], [-5.55, 7.19, 30.01], [-3.17, 15.86, 29.76], [-8.91, 8.93, 29.27], [-1.2, 4.53, 29.3], [2.94, 8.33, 28.75], [-3.72, 3.98, 28.95], [-4.46, 6.64, 27.78], [-2.03, 15.3, 27.73], [-4.48, 16.71, 27.76], [-1.98, 2.94, 27.72], [-7.06, 7.93, 26.58], [0.24, 13.73, 26.81], [-2.48, 5.31, 26.35], [-7.71, 10.24, 37.52], [-5.51, 11.05, 37.01], [-2.8, 7.59, 36.9], [1.42, 3.08, 36.17], [-0.63, 8.32, 35.96], [-3.12, 9.75, 36.04], [-5.45, 9.04, 35.67], [-6.32, 11.54, 34.94], [-0.29, 4.08, 34.86], [0.66, 1.48, 34.58], [-1.06, 6.56, 34.55], [-1.97, 9.09, 34.02], [-4.31, 8.39, 33.65], [-6.81, 9.81, 33.53], [-1.02, 2.44, 33.07], [-4.53, 10.49, 32.48], [-2.0, 7.1, 32.5], [-8.52, 10.75, 32.05], [0.15, 7.92, 31.67], [-6.36, 11.51, 31.18], [-3.8, 8.17, 31.27], [0.54, 3.59, 30.7], [-1.5, 8.88, 30.14], [-4.04, 10.21, 30.09], [-6.37, 9.54, 29.66], [-7.35, 12.07, 29.13], [0.42, 7.78, 29.04], [-0.24, 1.93, 28.94], [-2.07, 7.15, 28.77], [-2.83, 9.66, 28.01], [-5.22, 9.12, 27.5], [-7.8, 10.23, 27.77], [-0.46, 5.93, 27.54], [-5.92, 11.27, 26.61], [-2.59, 7.76, 26.58], [-0.03, 7.93, 26.46], [-6.13, 13.39, 37.52], [-3.93, 14.2, 37.01], [-1.23, 10.74, 36.9], [2.99, 6.22, 36.17], [0.94, 11.46, 35.96], [-1.55, 12.9, 36.04], [-3.88, 12.19, 35.67], [-4.74, 14.69, 34.94], [1.29, 7.23, 34.86], [2.23, 4.63, 34.58], [0.51, 9.71, 34.55], [-0.39, 12.23, 34.02], [-2.73, 11.54, 33.65], [-5.24, 12.96, 33.53], [0.56, 5.59, 33.07], [-2.95, 13.64, 32.48], [-0.43, 10.25, 32.5], [-6.95, 13.89, 32.05], [1.72, 11.04, 31.8], [-4.81, 14.72, 31.2], [-2.28, 11.29, 31.26], [2.08, 6.83, 30.56], [-0.02, 11.95, 30.33], [-2.53, 13.38, 30.06], [-4.88, 12.72, 29.71], [-5.72, 15.32, 29.12], [1.94, 10.91, 29.34], [1.33, 5.11, 28.88], [-0.5, 10.42, 28.71], [-1.72, 12.88, 27.87], [-3.89, 11.87, 27.67], [-6.2, 13.51, 27.76], [1.3, 9.57, 27.47], [-3.95, 14.18, 27.08], [-1.25, 10.96, 26.59], [1.07, 11.59, 26.07]], "relaxed_positions_A": [[-2.36, 7.09, 7.41], [-4.72, 4.73, 7.28], [-4.72, 4.73, 10.63], [-2.36, 7.09, 10.67], [-2.36, 7.08, 13.98], [-4.72, 4.72, 13.98], [-4.72, 4.72, 17.32], [-2.36, 7.08, 17.32], [-2.36, 7.04, 20.58], [-0.04, 14.18, 20.62], [-0.21, 14.22, 23.89], [-2.41, 6.97, 23.87], [-2.36, 11.81, 7.41], [-4.72, 9.45, 7.28], [-4.72, 9.45, 10.63], [-2.36, 11.81, 10.67], [-2.36, 11.81, 13.98], [-4.72, 9.45, 13.98], [-4.72, 9.45, 17.32], [-2.36, 11.81, 17.32], [-2.36, 11.76, 20.65], [-4.7, 9.42, 20.71], [-4.6, 9.37, 24.21], [-2.32, 11.71, 24.02], [-7.08, 7.09, 7.41], [-4.72, 14.17, 7.28], [-4.72, 14.17, 10.63], [-7.08, 7.09, 10.67], [-7.08, 7.08, 13.98], [-4.72, 14.17, 13.98], [-4.72, 14.17, 17.32], [-7.08, 7.08, 17.32], [-7.13, 7.16, 20.63], [-4.69, 14.12, 20.67], [-4.77, 14.18, 23.97], [-7.21, 7.32, 23.99], [-7.08, 11.81, 7.41], [-9.44, 9.45, 7.28], [-9.44, 9.45, 10.63], [-7.08, 11.81, 10.67], [-7.08, 11.81, 13.98], [-9.45, 9.45, 13.98], [0.0, 0.0, 17.32], [-7.08, 11.81, 17.32], [-7.09, 11.74, 20.67], [-0.01, 0.03, 20.64], [4.23, 9.4, 25.25], [-7.05, 11.66, 24.22], [2.37, 7.09, 7.41], [0.0, 4.73, 7.28], [0.01, 4.73, 10.63], [2.36, 7.09, 10.67], [2.36, 7.08, 13.98], [0.0, 4.72, 13.98], [0.0, 4.72, 17.32], [2.36, 7.08, 17.32], [2.41, 7.08, 20.63], [0.01, 4.69, 20.78], [0.17, 4.76, 24.31], [2.41, 7.06, 23.85], [-2.36, 2.36, 7.41], [0.0, 9.45, 7.28], [0.01, 9.45, 10.63], [-2.36, 2.37, 10.67], [-2.36, 2.36, 13.98], [0.0, 9.45, 13.98], [0.0, 9.45, 17.32], [-2.36, 2.36, 17.32], [2.38, 11.79, 20.57], [-0.01, 9.41, 20.55], [0.02, 9.4, 23.75], [2.32, 11.82, 23.85], [-4.56, 16.54, 37.55], [-7.09, 7.91, 37.04], [-4.38, 4.45, 36.93], [4.56, 9.38, 36.2], [-2.21, 5.17, 35.99], [-4.7, 6.61, 36.07], [-2.31, 15.34, 35.7], [-7.9, 8.39, 34.97], [2.86, 10.39, 34.89], [3.8, 7.78, 34.61], [-2.64, 3.42, 34.58], [-3.55, 5.94, 34.05], [-1.16, 14.7, 33.68], [-3.67, 16.12, 33.56], [2.13, 8.74, 33.1], [-6.11, 7.35, 32.51], [-3.58, 3.96, 32.53], [-5.38, 17.05, 32.08], [-1.43, 4.77, 31.79], [-7.91, 8.41, 31.24], [-0.68, 14.48, 31.24], [3.6, 9.78, 30.71], [-3.1, 5.74, 30.24], [-5.58, 7.17, 30.06], [-3.2, 15.87, 29.76], [-8.88, 8.94, 29.22], [-1.19, 4.54, 29.33], [2.95, 8.34, 28.71], [-3.68, 3.98, 28.94], [-4.5, 6.73, 27.85], [-2.03, 15.21, 27.78], [-4.47, 16.7, 27.76], [-1.94, 2.93, 27.77], [-7.01, 7.82, 26.61], [0.22, 13.9, 26.87], [-2.44, 5.38, 26.32], [-7.71, 10.24, 37.55], [-5.51, 11.06, 37.04], [-2.81, 7.6, 36.93], [1.41, 3.08, 36.2], [-0.64, 8.32, 35.99], [-3.12, 9.76, 36.07], [-5.46, 9.04, 35.7], [-6.32, 11.54, 34.97], [-0.29, 4.09, 34.89], [0.65, 1.48, 34.61], [-1.07, 6.57, 34.58], [-1.97, 9.09, 34.05], [-4.31, 8.4, 33.68], [-6.82, 9.82, 33.56], [-1.02, 2.45, 33.1], [-4.53, 10.5, 32.51], [-2.01, 7.11, 32.53], [-8.53, 10.75, 32.08], [0.15, 7.93, 31.7], [-6.35, 11.51, 31.22], [-3.81, 8.18, 31.28], [0.53, 3.61, 30.79], [-1.5, 8.88, 30.16], [-4.05, 10.23, 30.11], [-6.38, 9.57, 29.67], [-7.35, 12.15, 29.22], [0.42, 7.79, 29.08], [-0.26, 1.95, 29.08], [-2.06, 7.15, 28.77], [-2.88, 9.68, 28.05], [-5.27, 9.13, 27.53], [-7.81, 10.4, 27.86], [-0.43, 5.95, 27.57], [-5.88, 11.26, 26.6], [-2.58, 7.84, 26.6], [-0.08, 7.96, 26.45], [-6.14, 13.39, 37.55], [-3.94, 14.2, 37.04], [-1.23, 10.75, 36.93], [2.99, 6.23, 36.2], [0.94, 11.47, 35.99], [-1.55, 12.91, 36.07], [-3.88, 12.19, 35.7], [-4.75, 14.69, 34.97], [1.28, 7.24, 34.89], [2.23, 4.63, 34.61], [0.51, 9.71, 34.58], [-0.4, 12.24, 34.05], [-2.74, 11.55, 33.68], [-5.24, 12.97, 33.56], [0.55, 5.6, 33.1], [-2.96, 13.65, 32.51], [-0.43, 10.25, 32.53], [-6.96, 13.9, 32.08], [1.71, 11.05, 31.81], [-4.81, 14.73, 31.22], [-2.29, 11.31, 31.29], [2.1, 6.89, 30.58], [-0.03, 11.94, 30.28], [-2.53, 13.39, 30.12], [-4.87, 12.72, 29.74], [-5.71, 15.32, 29.12], [1.93, 10.88, 29.33], [1.32, 5.16, 28.98], [-0.5, 10.36, 28.69], [-1.6, 12.79, 28.01], [-3.9, 11.92, 27.68], [-6.24, 13.52, 27.8], [1.3, 9.54, 27.45], [-3.96, 14.19, 27.01], [-1.34, 10.92, 26.61], [1.01, 11.67, 26.15]], "largest_force_eV_per_A": 0.052}, "notes_on_the_results": {"warnings": ["The joined cell has rearranged, moving an atom of Sr in SrTe by 1.4 Å, and another search could end elsewhere."]}, "run_times": ["structure search with the learned potential PET-MAD and D3 (180 atoms): 377 s on 16 vCPUs (AMD EPYC).", "r²SCAN+rVV10 potentials and edges of a bulk crystal in our DFT code (2 atoms): 7 s on 16 vCPUs (AMD EPYC).", "HSE06 band edges of a bulk crystal in our DFT code (2 atoms): 7 s on 16 vCPUs (AMD EPYC).", "r²SCAN+rVV10 relaxation of a slab in our DFT code, 3 runs (72 to 180 atoms): 46 to 1,062 s each on 16 vCPUs (AMD EPYC, Intel Xeon).", "r²SCAN+rVV10 single point of a slab in our DFT code (180 atoms): 289 s on 60 vCPUs (AMD EPYC).", "r²SCAN+rVV10 single point of a slab in our DFT code, 2 runs (72 to 108 atoms): 186 to 197 s each on 16 vCPUs (Intel Xeon)."]}